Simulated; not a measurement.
{"formula": "Cs2BaOsO6", "space_group": "Fm-3m", "property": "elastic stiffness", "method": {"name": "r²SCAN, from the stresses under strains of about 1% with the atoms relaxed, at 0 K", "program": "dft", "known_error": "In our tests of r²SCAN on semiconductors and insulators without moments, the bulk modulus was typically 6% from the measured one (167 crystals), and the shear modulus 4%, mostly too high (57)."}, "notes": ["The constants are the independent ones, in Voigt's notation.", "The first three moduli are a polycrystal's, as Hill's means of Reuss's and Voigt's bounds, and they give the sound speeds and the Debye temperature. The hydrostatic bulk modulus is a single crystal's, in the limit of zero pressure. The minimum conductivity is Cahill's estimate of what vibrations alone would carry in the same solid fully disordered, at high temperature, and isn't the crystal's.", "An elastically stable crystal can still have unstable vibrations.", "The values leave out spin–orbit coupling.", "The remaining notes are on the crystal's structure and ground state.", "The gap in r²SCAN is typically 20 to 30% too narrow, by our tests."], "values": {"bulk_modulus_GPa": 70.1, "shear_modulus_GPa": 32.0, "young_modulus_GPa": 83.2, "poisson_ratio": 0.3, "elastically_stable": true, "elastic_constants_GPa": {"C11": 136, "C12": 37.3, "C44": 23.8}, "density_g_per_cm3": 6.26, "hydrostatic_bulk_modulus_GPa": 70.1, "bulk_modulus_bounds_GPa": [70.1, 70.1], "shear_modulus_bounds_GPa": [30.0, 33.9], "universal_anisotropy_index": 0.66, "bulk_over_shear_modulus": 2.19, "young_moduli_along_x_y_z_GPa": [120, 120, 120], "linear_compressibilities_along_x_y_z_per_TPa": [4.76, 4.76, 4.76], "longitudinal_sound_speed_km_per_s": 4.24, "transverse_sound_speed_km_per_s": 2.26, "mean_sound_speed_km_per_s": 2.52, "debye_temperature_K": 285, "minimum_lattice_thermal_conductivity_W_per_m_K": 0.7}, "structure": {"cell": {"a": 9.008}, "sites": [["Cs", "8c", 0.25, 0.25, 0.25], ["Ba", "4a", 0, 0, 0], ["Os", "4b", 0.5, 0.5, 0.5], ["O", "24e", 0.2943, 0, 0]], "relaxed_in": "r²SCAN", "starting_structure": "a guess, made by putting other elements into another crystal's structure, and relaxing or resizing it with learned potentials"}, "ground_state": {"method": "r²SCAN", "program": "dft", "energy_above_hull_meV_per_atom": 0, "magnetic_order": "none"}, "run_times": {"this_property": ["r²SCAN relaxation in a fixed cell for the elastic constants, 3 runs (10 atoms, 5×5×5 k-mesh): from 13 s (2 steps) to 33 s (4 steps) on 4 vCPUs (Intel Xeon), summing to 69 s."]}}